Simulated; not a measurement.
{"series": "Selective deposition: Si(NCO)₄ [tetrakis(isocyanato)silane] on a layer of BuSH [butanethiol] on each surface", "what_changes": "the surface", "about": "These values are gathered from the members' own records, and the series may have further members that aren't given here. A pair of members is compared in the methods that have both. The methods disagree on it if two put it in opposite orders, each by more than any stated margin, and it's otherwise too close to tell if one is within that margin. Signs are counted likewise. A percentage is null where the mean size is within the margin. Agreement between methods doesn't show that they're right.", "quantities": [{"quantity": "the whole precursor's adsorption energy on the full layer, in eV", "methods_and_checks": ["Plane-wave PAW DFT on slabs in the DFT code. Learned potentials proposed the structures, r²SCAN+rVV10 converged them, and any other method is a single point on those. Energies have no zero-point terms. Each member has the fastest of its searched reactions, by transition-state theory at 250 °C and 10 Pa, so the sort can change along the series. A product can fall back until its by-product leaves, or until a further step uses it up, which is assumed to take a second. An H atom that splits off an arriving molecule on a metal is assumed not to return. The layer is one packing in a small periodic cell, on an ideal slab, and a missing molecule repeats in every cell. A real layer has a range of gaps, and boundaries and dirt, and can spread aside to make room. A co-reactant can also change it, as by hydrolysing a silane's remaining ligands. So these numbers don't say whether a real film grows. No barrier in a layer has been checked against a measurement. Forty cases on layers were searched again, from another seed and with twice the effort. In r²SCAN+rVV10, 76 bound states moved by 0.06 eV on average (5% of the binding), and three were lower by 0.2 to 0.9 eV. 126 reactions' tops moved by 0.15 eV (13% of their mean distance from the gas's level): 12 were lower by 0.2 to 1.3 eV, and 14 higher by 0.2 to 1.0. So the fastest rate at 250 °C moved over a hundredfold on 17 of 75 faces. Both searches share their potentials and their rules for sites, and can miss the same path. These are calculated steps on ideal slabs, and no forecast of whether or where a film grows, even where the methods agree. A rule that we built on such steps called 22 of 50 published cases of selective deposition rightly (44%), where always saying “no selectivity” gets 25."], "members": [{"member": "bare Cu(111)", "r²SCAN+rVV10": -0.41, "rev-vdW-DF2": -0.36, "optB88-vdW": -0.56}]}, {"quantity": "the energy of the fastest reaction's top on the full layer, from the reactants, in eV"}, {"quantity": "the whole precursor's adsorption energy on the layer with one molecule missing, in eV", "methods_and_checks": ["Plane-wave PAW DFT on slabs in the DFT code. Learned potentials proposed the structures, r²SCAN+rVV10 converged them, and any other method is a single point on those. Energies have no zero-point terms. Each member has the fastest of its searched reactions, by transition-state theory at 250 °C and 10 Pa, so the sort can change along the series. A product can fall back until its by-product leaves, or until a further step uses it up, which is assumed to take a second. An H atom that splits off an arriving molecule on a metal is assumed not to return. The layer is one packing in a small periodic cell, on an ideal slab, and a missing molecule repeats in every cell. A real layer has a range of gaps, and boundaries and dirt, and can spread aside to make room. A co-reactant can also change it, as by hydrolysing a silane's remaining ligands. So these numbers don't say whether a real film grows. No barrier in a layer has been checked against a measurement. Forty cases on layers were searched again, from another seed and with twice the effort. In r²SCAN+rVV10, 76 bound states moved by 0.06 eV on average (5% of the binding), and three were lower by 0.2 to 0.9 eV. 126 reactions' tops moved by 0.15 eV (13% of their mean distance from the gas's level): 12 were lower by 0.2 to 1.3 eV, and 14 higher by 0.2 to 1.0. So the fastest rate at 250 °C moved over a hundredfold on 17 of 75 faces. Both searches share their potentials and their rules for sites, and can miss the same path. These are calculated steps on ideal slabs, and no forecast of whether or where a film grows, even where the methods agree. A rule that we built on such steps called 22 of 50 published cases of selective deposition rightly (44%), where always saying “no selectivity” gets 25."], "members": [{"member": "bare Cu(111)", "r²SCAN+rVV10": -0.76, "rev-vdW-DF2": -0.6, "optB88-vdW": -0.95}]}, {"quantity": "the energy of the fastest reaction's top on the layer with one molecule missing, from the reactants, in eV"}]}